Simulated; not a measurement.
{"material": "P4₂/n Zr₃Si(100) on Pnma Sb₂S₃(100)", "family": "metals on semiconductors and insulators", "design": {"substrate": "Sb2S3", "film": "Zr3Si", "fit": 1}, "method": "One abrupt interface between two stoichiometric slabs in vacuum, at 0 K, with the film strained to the substrate. Indices are on the axes of each space group's standard setting. Each crystal was relaxed beforehand in r²SCAN+rVV10 in VASP. The learned potential PET-MAD ranked its faces and endings, and with D3 chose the arrangement, and but for magnetic metals and some other magnets set the film's thinning and inner displacements and each slab's far face, which DFT holds as they are. r²SCAN+rVV10 in our DFT code (PAW, 480 eV, dipole correction) relaxed up to 6 Å on each side of the interface, and the same atoms of each slab alone, for up to three pairs of endings. The values are those of the pair with the highest work of separation less the cost of its two cuts, which is the potential's less what the bare slabs gain in DFT. Band edges are those of the unstrained bulk crystals in HSE06, plus any spin–orbit shift from r²SCAN in VASP, lined up by the atoms' potentials in each slab's middle, and followed to the interface along any field there.", "check_against_measurements": {"summary": "The barriers were compared with published measurements on 249 pairs, whatever face was measured and with a pair's two barriers related by its measured gap, and were 0.45 eV off for electrons and 0.53 for holes (root mean square), with the largest misses on wide gaps. Their differences between two substrates under one metal beat predicting none, though for electrons only narrowly without the gaps of over 5 eV, but those between two metals on one substrate didn't: they were 0.44 eV off against 0.38, though 70% of those measured at 0.2 eV or more had the right sign. The works were compared with those of 62 pairs, mostly from liquid drops on ceramics or glass and then raised by 28% (the median by which the solid metals' calculated surface energies exceed their liquids' measured surface tensions), and were 0.76 J/m² too high on average, most of all on nitrides, SiC and diamond, and their differences were worse than predicting none (1.04 against 0.54 J/m²). The dipole is unchecked. Where two metals' barriers were calculated to differ by 0.65 eV or more, the measured difference was typically a third of that, so a ranking of metals is the calculation's, and may not hold in real contacts. The 25 electron barriers that were calculated at 0.6 eV or less, with 1.5 eV or more for holes, were 0.5 eV too low on average. About a fifth of the library was added after this comparison: most of its magnets, ordered alloys and semimetals, every crystal of over 24 atoms, and those with Pr, Nd or a noble gas. Eleven electron barriers with those metals, seven of them Cr's, were then 0.77 eV off, or 0.43 without Cr on BN, which was 2.2 eV too low. Three more were stopped unfinished.", "properties": {"electron barrier": {"bar": "missed, with an error in a change of substrate of 0.63 eV, against a bar of 0.40 and 1.31 for predicting no change", "least_change_taken_as_resolved": "0.65 eV"}, "hole barrier": {"bar": "missed, with an error in a change of substrate of 0.80 eV, against a bar of 0.40 and 1.71 for predicting no change", "least_change_taken_as_resolved": "0.8 eV"}}, "failed": {"a barrier's change between two metals on one substrate": "an error of 0.44 eV, against a bar of 0.40 and 0.38 for predicting no change", "work of separation": "an error in a change of 1.04 J/m², against a bar of 0.45 and 0.54 for predicting no change"}}, "known_limit": "Against measurements of liquid metals on crystals with a gap, this method's works of separation did worse than predicting no change. They are those of ideal, clean faces, and can be many times the measured ones, above all on diamond, SiC and nitrides.", "warnings": ["Only those faces of Zr₃Si that have small cells were tried, so it may have one of lower energy.", "Nothing tests how far the two crystals would react in time, or whether this interface could be grown. Other faces, endings or oxygen contents can give very different values."], "caution": "Some of these results are doubtful; see the notes after them.", "substrate": {"formula": "Sb2S3", "space_group": "Pnma", "lattice_lengths_A": [11.443, 3.839, 11.22], "face": "(100)", "cells_in_the_ending": 1, "outer_planes_before_relaxing": "S, SbS at 0.8 Å, SbS at 1.9 Å, SbS at 2.8 Å", "on_the_relaxed_bare_face": "each element's outermost atom lies at a depth of 0.0 Å for S and 0.7 Å for Sb", "hse06_gap_eV": 1.78, "r2scan_rvv10_gap_without_spin_orbit_coupling_eV": 1.47, "spin_orbit_coupling_included": true, "bare_ionisation_energy_eV": 5.79, "bare_electron_affinity_eV": 4.0}, "film": {"formula": "Zr3Si", "space_group": "P4_2/n", "lattice_lengths_A": [11.0, 11.0, 5.432], "face": "(100)", "cells_in_the_ending": 1, "outer_planes_before_relaxing": "Zr₂, Zr at 0.6 Å, ZrSi at 1.2 Å, Zr at 1.5 Å", "on_the_relaxed_bare_face": "each element's outermost atom lies at a depth of 0.0 Å for Zr and 1.1 Å for Si", "note": "The lattice lengths are the unstrained crystal's, and the bare levels the strained film's.", "bare_work_function_eV": 3.5}, "fit": "2 cells of Zr₃Si(100) on 3 of Sb₂S₃(100), with [001] along [001], in 129.2 Å² and 216 atoms; the film is strained by +4.7% and +3.3% in the plane and −3.2% along its normal", "values": {"electron_barrier_eV": 0.69, "hole_barrier_eV": 1.1, "work_of_separation_J_per_m2": 3.25, "shortest_distance_across_A": 2.46, "interface_dipole_eV": -1.18}, "standard_errors": {}, "definitions": {"electron_barrier_eV": "The substrate's conduction edge less the Fermi level.", "hole_barrier_eV": "The Fermi level less the substrate's valence edge.", "work_of_separation_J_per_m2": "The energy to part the interface into two relaxed slabs, with the film still strained.", "shortest_distance_across_A": "The shortest distance between an atom of the substrate and one of the film.", "interface_dipole_eV": "How far joining raises the film's levels against the substrate's, from where a common vacuum level puts them."}, "search": ["the learned potential PET-MAD, with D3's dispersion, relaxed 48 placings of 3 pairs of endings, and has a work of separation of 3.33 J/m² for this one", "Sb₂S₃ ends, before relaxing and in one cell of its face, in S, SbS at 0.8 Å, SbS at 1.9 Å, SbS at 2.8 Å", "Zr₃Si ends, before relaxing and in one cell of its face, in Zr₂, Zr at 0.6 Å, ZrSi at 1.2 Å, Zr at 1.5 Å"], "other_endings": ["in the same DFT with Zr₃Si ending in ZrSi, Zr₂ at 0.7 Å, Zr at 1.2 Å, ZrSi at 1.8 Å, which ranks 0.35 J/m² behind: electron barrier 0.72 eV, hole barrier 1.07 eV, dipole −1.16 eV and work of separation 2.89 J/m², with a bare work function of 3.56 eV for Zr₃Si and Si–S nearest across (its joined cell's furthest atom, of S, moved 3.21 Å; less sure, for a rearranged joined cell and the start of a reaction or of mixing)", "in the same DFT with Zr₃Si ending in ZrSi, ZrSi at 0.8 Å, Zr₂ at 1.5 Å, Zr at 2.0 Å, which ranks 0.56 J/m² behind: electron barrier 0.76 eV, hole barrier 1.03 eV, dipole −1.14 eV and work of separation 2.70 J/m², with a bare work function of 3.62 eV for Zr₃Si and Si–S nearest across (its joined cell's furthest atom, of Sb, moved 3.53 Å; less sure, for a rearranged joined cell and the start of a reaction or of mixing)"], "bonding": "shortest distance across 2.46 Å (Zr–S, the film's atom first); contacts within 1.17 times their covalent radii and 0.7 Å of both atoms' shortest: Zr–S 17.8 per nm² at 2.46–2.92 Å, Zr–Sb 8.5 per nm² at 2.78–3.20 Å, Si–Sb 0.8 per nm² at 2.79 Å", "structure": {"cell_A": [[0.0, 11.22, 0.0], [-11.517, 0.0, 0.0], [0.0, 0.0, 51.2]], "symbols": "S Sb S S Sb Sb S S Sb S S Sb S S Sb Sb S S Sb S S Sb S S Sb Sb S S Sb S S Sb S S Sb Sb S S Sb S S Sb S S Sb Sb S S Sb S S Sb S S Sb Sb S S Sb S S Sb S S Sb Sb S S Sb S S Sb S S Sb Sb S S Sb S S Sb S S Sb Sb S S Sb S S Sb S S Sb Sb S S Sb S S Sb S S Sb Sb S S Sb S S Sb S S Sb Sb S S Sb S Si Zr Zr Si Zr Zr Zr Zr Si Zr Zr Si Zr Zr Zr Zr Si Zr Zr Si Zr Zr Zr Zr Si Zr Zr Si Zr Zr Zr Zr Si Zr Zr Si Zr Zr Zr Zr Si Zr Zr Si Zr Zr Zr Zr Si Zr Zr Si Zr Zr Zr Zr Si Zr Zr Si Zr Zr Zr Zr Si Zr Zr Si Zr Zr Zr Zr Si Zr Zr Si Zr Zr Zr Zr Si Zr Zr Si Zr Zr Zr Zr Si Zr Zr Si Zr Zr Zr Zr", "substrate_atoms": 120, "positions_from_the_learned_potential_A": [[-6.73, 2.08, 6.68], [-4.81, 0.43, 7.37], [-4.81, 4.95, 7.42], [-6.72, 9.77, 8.49], [-6.73, 3.83, 8.61], [-4.8, 7.6, 9.36], [-4.8, 1.31, 9.64], [-6.72, 6.25, 10.39], [-6.73, 10.8, 10.73], [-4.8, 9.02, 11.41], [-6.72, 3.47, 12.41], [-4.8, 5.22, 13.06], [-4.8, 0.68, 13.33], [-6.72, 6.98, 14.18], [-6.72, 1.95, 14.43], [-4.8, 9.27, 15.08], [-4.8, 4.24, 15.33], [-6.72, 10.54, 16.18], [-6.72, 6.0, 16.45], [-4.8, 7.75, 17.1], [-6.72, 2.14, 18.13], [-4.8, 0.39, 18.78], [-4.8, 4.93, 19.05], [-6.72, 9.85, 19.9], [-6.72, 3.66, 20.15], [-4.8, 7.56, 20.8], [-4.8, 1.37, 21.05], [-6.72, 6.29, 21.9], [-6.72, 10.83, 22.17], [-4.8, 9.08, 22.82], [-6.9, 3.57, 23.66], [-4.64, 5.77, 24.62], [-4.91, 0.79, 24.8], [-6.57, 7.31, 25.38], [-6.77, 2.17, 25.66], [-4.74, 10.12, 26.64], [-5.03, 4.21, 26.59], [-5.73, 1.99, 28.48], [-6.32, 7.72, 27.79], [-3.73, 9.86, 29.3], [-2.89, 2.08, 6.68], [-0.97, 0.43, 7.37], [-0.97, 4.95, 7.42], [-2.88, 9.77, 8.49], [-2.89, 3.83, 8.61], [-0.96, 7.6, 9.36], [-0.96, 1.31, 9.64], [-2.88, 6.25, 10.39], [-2.89, 10.8, 10.73], [-0.97, 9.02, 11.41], [-2.88, 3.47, 12.41], [-0.96, 5.22, 13.06], [-0.96, 0.68, 13.33], [-2.88, 6.98, 14.18], [-2.88, 1.95, 14.43], [-0.96, 9.27, 15.08], [-0.96, 4.24, 15.33], [-2.88, 10.54, 16.18], [-2.88, 6.0, 16.45], [-0.96, 7.75, 17.1], [-2.88, 2.14, 18.13], [-0.96, 0.39, 18.78], [-0.96, 4.93, 19.05], [-2.88, 9.85, 19.9], [-2.88, 3.66, 20.15], [-0.96, 7.56, 20.8], [-0.96, 1.37, 21.05], [-2.88, 6.29, 21.9], [-2.88, 10.83, 22.17], [-0.96, 9.08, 22.82], [-2.79, 3.62, 24.02], [-1.08, 5.55, 24.92], [-0.91, 0.91, 24.84], [-2.89, 6.97, 25.86], [-2.98, 2.39, 26.09], [-0.59, 10.05, 26.24], [-0.97, 3.92, 27.0], [-0.8, 0.32, 28.22], [-3.38, 5.39, 28.92], [-10.51, 8.78, 29.29], [-10.57, 2.08, 6.68], [-8.65, 0.43, 7.37], [-8.65, 4.95, 7.42], [-10.56, 9.77, 8.49], [-10.56, 3.83, 8.61], [-8.64, 7.6, 9.36], [-8.64, 1.31, 9.64], [-10.56, 6.25, 10.39], [-10.57, 10.8, 10.73], [-8.64, 9.02, 11.41], [-10.56, 3.47, 12.41], [-8.64, 5.22, 13.06], [-8.64, 0.68, 13.33], [-10.56, 6.98, 14.18], [-10.56, 1.95, 14.43], [-8.64, 9.27, 15.08], [-8.64, 4.24, 15.33], [-10.56, 10.54, 16.18], [-10.56, 6.0, 16.45], [-8.64, 7.75, 17.1], [-10.56, 2.14, 18.13], [-8.64, 0.39, 18.78], [-8.64, 4.93, 19.05], [-10.56, 9.85, 19.9], [-10.56, 3.66, 20.15], [-8.64, 7.56, 20.8], [-8.64, 1.37, 21.05], [-10.56, 6.29, 21.9], [-10.56, 10.83, 22.17], [-8.64, 9.08, 22.82], [-10.46, 3.64, 24.06], [-8.52, 5.27, 24.56], [-8.78, 0.64, 24.69], [-10.66, 6.99, 26.14], [-10.62, 2.22, 26.02], [-9.13, 9.91, 26.16], [-8.29, 4.36, 27.06], [-10.33, 2.94, 29.39], [-9.79, 6.06, 28.19], [-8.54, 0.03, 28.32], [-4.63, 9.08, 44.38], [-5.42, 6.52, 44.52], [-8.64, 6.56, 44.04], [-9.47, 9.54, 44.02], [-2.3, 8.05, 43.53], [-0.29, 5.18, 43.18], [-6.93, 9.22, 43.04], [-3.83, 5.14, 42.43], [-6.66, 6.36, 42.21], [-10.77, 7.92, 42.23], [-9.19, 10.68, 41.41], [-1.78, 6.64, 41.33], [-4.53, 7.92, 41.3], [-1.62, 9.39, 40.66], [-8.11, 7.77, 40.28], [-5.87, 10.5, 39.99], [-10.52, 9.06, 39.59], [-11.29, 6.3, 39.46], [-2.95, 6.3, 38.84], [-3.73, 9.05, 38.71], [-8.38, 10.5, 38.29], [-6.14, 7.73, 37.99], [-1.07, 9.39, 37.66], [-9.62, 7.82, 37.19], [-0.89, 6.64, 36.96], [-5.09, 10.62, 36.87], [-3.41, 7.93, 36.11], [-7.6, 6.3, 36.02], [-10.39, 5.12, 35.79], [-7.43, 9.15, 35.32], [-2.35, 5.21, 34.99], [-0.11, 8.05, 34.69], [-4.77, 9.5, 34.21], [-5.56, 6.62, 34.09], [-8.7, 6.61, 33.47], [-9.47, 9.46, 33.34], [-2.67, 8.07, 32.92], [-0.41, 5.09, 32.72], [-6.81, 9.16, 32.26], [-3.92, 5.08, 31.9], [-6.67, 6.23, 31.52], [-10.96, 7.85, 31.62], [-9.37, 10.64, 30.71], [-1.86, 6.56, 30.83], [-4.62, 7.7, 30.27], [-1.3, 9.74, 29.85], [-8.2, 7.77, 29.87], [-6.21, 10.58, 29.17], [-4.63, 3.47, 44.38], [-5.42, 0.91, 44.52], [-8.64, 0.95, 44.04], [-9.47, 3.93, 44.02], [-2.3, 2.44, 43.53], [-0.29, 10.79, 43.18], [-6.93, 3.61, 43.04], [-3.83, 10.75, 42.43], [-6.66, 0.75, 42.21], [-10.77, 2.31, 42.23], [-9.19, 5.07, 41.41], [-1.78, 1.03, 41.33], [-4.53, 2.31, 41.3], [-1.62, 3.78, 40.66], [-8.11, 2.16, 40.28], [-5.87, 4.89, 39.99], [-10.52, 3.45, 39.59], [-11.29, 0.69, 39.46], [-2.95, 0.69, 38.84], [-3.73, 3.44, 38.71], [-8.38, 4.89, 38.29], [-6.14, 2.12, 37.99], [-1.07, 3.78, 37.66], [-9.62, 2.21, 37.19], [-0.89, 1.03, 36.96], [-5.09, 5.01, 36.87], [-3.41, 2.32, 36.11], [-7.6, 0.69, 36.02], [-10.39, 10.73, 35.79], [-7.43, 3.54, 35.32], [-2.35, 10.82, 34.99], [-0.11, 2.44, 34.69], [-4.8, 3.89, 34.28], [-5.53, 1.02, 34.12], [-8.68, 0.99, 33.48], [-9.46, 3.85, 33.41], [-2.64, 2.49, 33.06], [-0.47, 10.71, 32.73], [-6.82, 3.55, 32.3], [-3.85, 10.76, 31.75], [-6.61, 0.69, 31.59], [-10.9, 2.22, 31.7], [-9.35, 4.92, 30.81], [-1.82, 1.19, 30.85], [-4.44, 2.29, 30.54], [-1.16, 3.88, 29.78], [-7.97, 2.15, 29.68], [-6.3, 4.81, 28.99]], "relaxed_positions_A": [[-6.73, 2.08, 6.68], [-4.81, 0.43, 7.37], [-4.81, 4.95, 7.42], [-6.72, 9.77, 8.49], [-6.73, 3.83, 8.61], [-4.8, 7.6, 9.36], [-4.8, 1.31, 9.64], [-6.72, 6.25, 10.39], [-6.73, 10.8, 10.73], [-4.8, 9.02, 11.41], [-6.72, 3.47, 12.41], [-4.8, 5.22, 13.06], [-4.8, 0.68, 13.33], [-6.72, 6.98, 14.18], [-6.72, 1.95, 14.43], [-4.8, 9.27, 15.08], [-4.8, 4.24, 15.33], [-6.72, 10.54, 16.18], [-6.72, 6.0, 16.45], [-4.8, 7.75, 17.1], [-6.72, 2.14, 18.13], [-4.8, 0.39, 18.78], [-4.8, 4.93, 19.05], [-6.72, 9.85, 19.9], [-6.72, 3.66, 20.15], [-4.8, 7.56, 20.8], [-4.8, 1.37, 21.05], [-6.72, 6.29, 21.9], [-6.72, 10.83, 22.17], [-4.8, 9.08, 22.82], [-6.9, 3.53, 23.61], [-4.67, 5.77, 24.6], [-4.88, 0.71, 24.83], [-6.57, 7.29, 25.41], [-6.69, 2.21, 25.63], [-4.65, 10.1, 26.64], [-5.05, 4.17, 26.54], [-5.78, 1.98, 28.49], [-6.3, 7.68, 27.83], [-3.73, 9.95, 29.27], [-2.89, 2.08, 6.68], [-0.97, 0.43, 7.37], [-0.97, 4.95, 7.42], [-2.88, 9.77, 8.49], [-2.89, 3.83, 8.61], [-0.96, 7.6, 9.36], [-0.96, 1.31, 9.64], [-2.88, 6.25, 10.39], [-2.89, 10.8, 10.73], [-0.97, 9.02, 11.41], [-2.88, 3.47, 12.41], [-0.96, 5.22, 13.06], [-0.96, 0.68, 13.33], [-2.88, 6.98, 14.18], [-2.88, 1.95, 14.43], [-0.96, 9.27, 15.08], [-0.96, 4.24, 15.33], [-2.88, 10.54, 16.18], [-2.88, 6.0, 16.45], [-0.96, 7.75, 17.1], [-2.88, 2.14, 18.13], [-0.96, 0.39, 18.78], [-0.96, 4.93, 19.05], [-2.88, 9.85, 19.9], [-2.88, 3.66, 20.15], [-0.96, 7.56, 20.8], [-0.96, 1.37, 21.05], [-2.88, 6.29, 21.9], [-2.88, 10.83, 22.17], [-0.96, 9.08, 22.82], [-2.78, 3.57, 24.02], [-1.1, 5.53, 24.86], [-0.92, 0.84, 24.91], [-2.91, 6.93, 25.87], [-2.9, 2.42, 26.14], [-0.61, 10.03, 26.35], [-0.95, 3.96, 26.98], [-0.7, 0.28, 28.37], [-3.51, 5.19, 29.07], [-10.52, 8.77, 29.27], [-10.57, 2.08, 6.68], [-8.65, 0.43, 7.37], [-8.65, 4.95, 7.42], [-10.56, 9.77, 8.49], [-10.56, 3.83, 8.61], [-8.64, 7.6, 9.36], [-8.64, 1.31, 9.64], [-10.56, 6.25, 10.39], [-10.57, 10.8, 10.73], [-8.64, 9.02, 11.41], [-10.56, 3.47, 12.41], [-8.64, 5.22, 13.06], [-8.64, 0.68, 13.33], [-10.56, 6.98, 14.18], [-10.56, 1.95, 14.43], [-8.64, 9.27, 15.08], [-8.64, 4.24, 15.33], [-10.56, 10.54, 16.18], [-10.56, 6.0, 16.45], [-8.64, 7.75, 17.1], [-10.56, 2.14, 18.13], [-8.64, 0.39, 18.78], [-8.64, 4.93, 19.05], [-10.56, 9.85, 19.9], [-10.56, 3.66, 20.15], [-8.64, 7.56, 20.8], [-8.64, 1.37, 21.05], [-10.56, 6.29, 21.9], [-10.56, 10.83, 22.17], [-8.64, 9.08, 22.82], [-10.47, 3.6, 24.04], [-8.54, 5.26, 24.54], [-8.83, 0.57, 24.71], [-10.6, 6.93, 26.02], [-10.57, 2.19, 26.0], [-9.14, 9.86, 26.19], [-8.33, 4.32, 27.04], [-10.32, 3.0, 29.38], [-9.75, 6.1, 28.13], [-8.54, 0.04, 28.32], [-4.66, 9.11, 44.39], [-5.45, 6.54, 44.53], [-8.67, 6.58, 44.05], [-9.5, 9.56, 44.03], [-2.33, 8.07, 43.54], [-0.31, 5.2, 43.19], [-6.96, 9.25, 43.04], [-3.86, 5.17, 42.44], [-6.69, 6.38, 42.22], [-10.8, 7.94, 42.23], [-9.22, 10.7, 41.41], [-1.8, 6.66, 41.33], [-4.55, 7.94, 41.3], [-1.65, 9.41, 40.67], [-8.14, 7.79, 40.29], [-5.89, 10.52, 39.99], [-10.55, 9.08, 39.59], [-11.31, 6.32, 39.47], [-2.97, 6.32, 38.85], [-3.75, 9.07, 38.72], [-8.41, 10.52, 38.29], [-6.16, 7.75, 37.99], [-1.09, 9.41, 37.67], [-9.65, 7.84, 37.2], [-0.92, 6.66, 36.96], [-5.11, 10.64, 36.88], [-3.44, 7.95, 36.11], [-7.63, 6.32, 36.03], [-10.41, 5.14, 35.8], [-7.45, 9.17, 35.32], [-2.38, 5.24, 34.99], [-0.14, 8.07, 34.7], [-4.8, 9.54, 34.23], [-5.58, 6.68, 34.12], [-8.7, 6.61, 33.45], [-9.48, 9.47, 33.34], [-2.7, 8.14, 32.91], [-0.43, 5.09, 32.71], [-6.82, 9.15, 32.24], [-3.9, 5.11, 31.98], [-6.64, 6.22, 31.52], [-10.94, 7.84, 31.62], [-9.38, 10.62, 30.69], [-1.86, 6.63, 30.8], [-4.5, 7.75, 30.24], [-1.36, 9.6, 29.9], [-8.19, 7.76, 29.87], [-6.22, 10.57, 29.21], [-4.66, 3.5, 44.39], [-5.45, 0.93, 44.53], [-8.67, 0.97, 44.05], [-9.5, 3.95, 44.03], [-2.33, 2.46, 43.54], [-0.31, 10.81, 43.19], [-6.96, 3.64, 43.04], [-3.86, 10.78, 42.44], [-6.69, 0.77, 42.22], [-10.8, 2.33, 42.23], [-9.22, 5.09, 41.41], [-1.8, 1.05, 41.33], [-4.55, 2.33, 41.3], [-1.65, 3.8, 40.67], [-8.14, 2.18, 40.29], [-5.89, 4.91, 39.99], [-10.55, 3.47, 39.59], [-11.31, 0.71, 39.47], [-2.97, 0.71, 38.85], [-3.75, 3.46, 38.72], [-8.41, 4.91, 38.29], [-6.16, 2.14, 37.99], [-1.09, 3.8, 37.67], [-9.65, 2.23, 37.2], [-0.92, 1.05, 36.96], [-5.11, 5.03, 36.88], [-3.44, 2.34, 36.11], [-7.63, 0.71, 36.03], [-10.41, 10.75, 35.8], [-7.45, 3.56, 35.32], [-2.38, 10.85, 34.99], [-0.14, 2.46, 34.7], [-4.82, 3.93, 34.31], [-5.54, 1.06, 34.13], [-8.7, 1.01, 33.46], [-9.48, 3.85, 33.41], [-2.67, 2.55, 33.07], [-0.47, 10.71, 32.75], [-6.83, 3.54, 32.32], [-3.9, 10.76, 31.73], [-6.61, 0.68, 31.6], [-10.9, 2.2, 31.69], [-9.31, 4.93, 30.81], [-1.82, 1.19, 30.84], [-4.42, 2.35, 30.51], [-1.16, 3.83, 29.82], [-8.02, 2.15, 29.72], [-6.35, 4.79, 28.98]], "largest_force_eV_per_A": 0.057}, "notes_on_the_results": {"warnings": ["The joined cell has rearranged, moving an atom of S in Sb₂S₃ by 4.1 Å, and another search could end elsewhere.", "The crystals have begun to react or mix, and the values include that. These atoms have lost at least half of their shortest bonds to their own crystal, and are bonded to the other: 6 S of Sb₂S₃ (from Sb to Zr), 1 Sb of Sb₂S₃ (from S to Zr) and 1 Sb of Sb₂S₃ (from S to Si)."]}, "run_times": ["structure search with the learned potential PET-MAD and D3 (216 atoms): 808 s on 16 vCPUs (AMD EPYC).", "r²SCAN+rVV10 potentials and edges of a bulk crystal in our DFT code (20 atoms): 6 s on 16 vCPUs (AMD EPYC).", "HSE06 band edges of a bulk crystal in our DFT code (20 atoms): 18 s on 16 vCPUs (AMD EPYC).", "r²SCAN+rVV10 relaxation of a slab in our DFT code, 8 runs (96 to 216 atoms): 113 to 3,994 s each on 16 vCPUs (Intel Xeon).", "r²SCAN+rVV10 single point of a slab in our DFT code, 3 runs (216 atoms): 441 to 562 s each on 60 vCPUs (AMD EPYC, Intel Xeon).", "r²SCAN+rVV10 single point of a slab in our DFT code, 4 runs (96 to 120 atoms): 190 to 359 s each on 16 vCPUs (Intel Xeon)."]}